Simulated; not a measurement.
{"reaction": "Mo(acac)3 + BH3 → MoH(acac)2 + BH2OC(CH3)(CHC(CH3)(O))", "what": "Exchange of ligands in the gas: acac on Mo changes places with H on the B of BH3.", "abbreviations": {"acac": "acetylacetonate, C5H7O2"}, "about": "One reaction of two uncharged molecules in the gas. The first is a precursor for atomic layer or chemical vapour deposition, a fragment of one or the product of its earlier exchanges, and the other a co-reactant, etchant, by-product or radical that it may meet. Such reactions run where doses overlap, and are only analogues of those on a surface. The reaction was listed by rule, so the same pair may react faster in another way, and its molecules may never have been made. Each is taken as a monomer, though some, such as BH3 and many of Al's, dimerise. Formulas show which atoms are joined, and no multiple bonds.", "method": {"program": "PySCF 2.15.1, in Gaussian basis sets with density fitting. Elements beyond Kr have scalar-relativistic core potentials, and lighter ones no relativity.", "search": "The learned potential OrbMol-v2 searched each molecule's shapes, conformers and spins. It sought the path from random guesses with the bonds half made, and by drawing the free molecules together, and followed each saddle down on both sides. Isomers of one complex are taken to interconvert freely.", "structures": "The lowest few forms of each molecule and the lowest path's saddles were relaxed in ωB97X-D3(BJ), in def2-TZVP with def2-SVP on C and H. So were that path's intermediates, and the reactants' complex and the deepest one where the potential binds them by over 34 kJ/mol, in one whole spin. That functional also gave the harmonic vibrations (by finite differences), the dipoles, the Mayer bond orders and the Hirshfeld charges, whose free atoms are spherical, spin-restricted Hartree–Fock ones.", "energies": "Single points on those structures in def2-TZVPD, with no counterpoise correction. ωB97M-V is the main method, and each molecule has the spin that is lowest in it. Open shells are unrestricted, and so is a singlet saddle, pair's complex or molecule with a partly filled d shell, where ωB97X-D3(BJ) finds that lower. Those states were tested for stability only in that functional, from which the others start. The d⁰ molecules of Cr, Ru and Os were tested too, unless a doubt says otherwise, but are taken as open shells only where all four functionals prefer that by 8 kJ/mol or more, since exact exchange favours it. Other singlet molecules are restricted and untested. r²SCAN has no exact exchange, and usually puts barriers too low. Spin–orbit coupling is left out, but for the levels of free O, OH and halogen atoms, which are from separate first-order PBE0 runs in our DFT code.", "thermal_terms": "Ideal gases at 1 bar, of rigid rotors with unscaled harmonic vibrations, each in one conformer. The entropy of modes under about 100 cm⁻¹ is damped by Grimme's formula. All the methods share these terms.", "rates": "Transition-state theory from the free reactants over each saddle, with Eckart's tunnelling. That is in series with their meeting, as hard spheres 5 Å across, and with the products' parting, by detailed balance with such a meeting (or for a single product, with its falling apart at kT/h). They're forward rates, in the limit of high pressure, with any complex in a steady state. An error of 10 kJ/mol changes one eightfold at 300 °C. The shared entropies' error can be tenfold too, and isn't in the spread."}, "known_errors": ["Against measurements on small molecules, ωB97M-V missed three of our five marks. Its reaction enthalpies are off by 7 kJ/mol on average (8%) in 27 cases with no transition metal, which passed, and by 20 (24%) in 14 with one, which missed. Its 16 rates of abstraction are off threefold on average, which passed. Its 12 other rates are off twentyfold, and their changes between like cases by 106%, which missed. The worst are its only two of transition metals: Ti(NMe2)4 with NH3 is ten million times too slow, for no known reason, and Fe(CO)4 with H2, which changes spin, 20,000 times too fast. Its 20 activation energies are off by 7 kJ/mol (42%), which missed. In that order CCSD(T), which lacks that Ti case, is off by 6%, 16%, elevenfold, eightfold and 21%. Four more cases have no calculated rate. Nearly all the rates are of silanes and germanes, and none is of Mo, W, Ru, Rh or Ir, nor of an exchange between centres, a silylation, an addition to an oxo or a transfer of O.", "In 47 random cases with a rate, most of them small, a separate search from other random starts gave one over ten times higher in 1 (2%), by 300,000 times, and over ten times lower in 2.", "DFT refines only the potential's lowest saddle for a stage, unless that fails. "], "molecules": {"Mo(acac)3": {"spin": "quartet", "reacting_bonds": ["Mo–O 2.08 Å, order 0.48; summed over that group's 2 donor atoms, 0.97"], "charges_e": ["Mo +0.62"], "dipole_D": 0.01, "symmetry_number": 6}, "BH3": {"spin": "singlet", "reacting_bonds": ["B–H 1.20 Å, order 0.98"], "charges_e": ["B +0.18"], "dipole_D": 0.0, "symmetry_number": 6}, "MoH(acac)2": {"spin": "quartet", "reacting_bonds": ["Mo–H 1.68 Å, order 0.99"], "charges_e": ["Mo +0.54"], "dipole_D": 1.78, "symmetry_number": 2}, "BH2OC(CH3)(CHC(CH3)(O))": {"spin": "singlet", "reacting_bonds": ["B–O 1.53 Å, order 0.79; summed over that group's 2 donor atoms, 1.58"], "charges_e": ["B +0.06"], "dipole_D": 5.1, "symmetry_number": 1}}, "reaction_enthalpy_at_298_K_kJ_mol": {"ωB97M-V": 18.5, "PW6B95-D3(BJ)": 5.9, "PBE0-D3(BJ)": 3.6, "r²SCAN-D4": 21.9, "range": "18.3 kJ/mol, 147% of their mean size", "signs": "agree"}, "of_which_zero_point_kJ_mol": 10.0, "reaction_entropy_at_298_K_J_mol_K": 36.6, "ωB97M-V_reaction_free_energy_at_1_bar_kJ_mol": {"100 °C": 4.1, "200 °C": -0.6, "300 °C": -5.3, "400 °C": -10.0}, "paths": [{"whole_spin": "quartet", "tries": 264, "path": "The lowest found. A lower one may exist.", "stages": [{"saddle_between": "the reactants' complex and an intermediate with both the old and the new bonds, by descents on the potential, whose saddle is like this one", "imaginary_mode_cm-1": "84i", "enthalpy_over_the_free_reactants_at_298_K_kJ_mol": {"ωB97M-V": -41.4, "PW6B95-D3(BJ)": -49.4, "PBE0-D3(BJ)": -47.9, "r²SCAN-D4": -47.3, "range": "8.0 kJ/mol, 17% of their mean size", "signs": "agree"}, "of_which_zero_point_kJ_mol": 16.1, "entropy_at_298_K_J_mol_K": -158.6, "parting": ["Mo–O 2.15 Å, order 0.40; summed over that group's 2 donor atoms, 0.52", "B–H 1.25 Å, order 0.75"], "forming": ["Mo–H 2.09 Å, order 0.25", "B–O 1.53 Å, order 0.64"], "other_bonds_between_the_two": ["Mo–B 2.81 Å, order 0.15"], "charge_on_the_first_reactants_atoms_e": 0.32, "spin_on_them": 2.94, "structure_Å": "Mo 0.00 0.00 0.00; C -4.06 1.61 0.07; H -4.24 1.52 -1.02; H -4.51 2.54 0.44; H -4.53 0.74 0.55; C -2.57 1.55 0.30; O -2.01 0.47 -0.06; C -1.91 2.65 0.89; H -2.53 3.52 1.14; C -0.54 2.73 1.18; C 0.02 3.98 1.81; H 0.75 4.42 1.10; H -0.75 4.72 2.04; H 0.57 3.71 2.72; O 0.31 1.80 0.96; C -0.84 -2.57 3.40; H -1.70 -2.00 3.79; H 0.04 -2.28 3.98; H -1.03 -3.64 3.52; C -0.62 -2.18 1.96; O -0.41 -0.93 1.77; C -0.65 -3.17 0.96; H -0.84 -4.19 1.28; C -0.49 -2.94 -0.42; C -0.59 -4.10 -1.39; H 0.36 -4.17 -1.95; H -0.78 -5.05 -0.88; H -1.38 -3.89 -2.12; O -0.28 -1.81 -0.96; C 4.09 -0.80 1.50; H 3.68 -0.77 2.52; H 4.19 -1.86 1.21; H 5.08 -0.33 1.49; C 3.12 -0.13 0.56; O 1.99 -0.67 0.47; C 3.53 1.05 -0.13; H 4.49 1.49 0.12; C 2.75 1.65 -1.11; C 3.11 2.96 -1.74; H 4.11 3.29 -1.46; H 3.03 2.88 -2.84; H 2.37 3.71 -1.43; O 1.68 1.06 -1.50; B 0.46 1.63 -2.24; H 0.21 2.75 -1.86; H 0.58 1.51 -3.44; H -0.43 0.83 -1.87"}, {"saddle_between": "an intermediate with both the old and the new bonds and the products' complex, by descents on the potential, whose saddle is like this one", "imaginary_mode_cm-1": "486i", "enthalpy_over_the_free_reactants_at_298_K_kJ_mol": {"ωB97M-V": 47.4, "PW6B95-D3(BJ)": 47.5, "PBE0-D3(BJ)": 45.4, "r²SCAN-D4": 54.9, "range": "9.5 kJ/mol, 19% of their mean size", "signs": "agree"}, "of_which_zero_point_kJ_mol": 11.5, "entropy_at_298_K_J_mol_K": -150.7, "parting": ["Mo–O 2.21 Å, order 0.22", "B–H 1.91 Å, order 0.22"], "forming": ["Mo–H 1.76 Å, order 0.77", "B–O 1.50 Å, order 0.70; summed over that group's 2 donor atoms, 1.01"], "other_bonds_between_the_two": ["Mo–B 2.78 Å, order 0.13"], "charge_on_the_first_reactants_atoms_e": 0.21, "spin_on_them": 2.95, "structure_Å": "Mo 0.00 0.00 0.00; C -0.87 3.12 -1.02; H -1.10 4.14 -1.37; H 0.18 2.88 -1.23; H -1.00 3.06 0.07; C -1.75 2.12 -1.69; O -1.63 0.86 -1.21; C -2.65 2.44 -2.65; H -2.70 3.48 -2.97; C -3.65 1.50 -3.15; C -4.74 2.04 -4.04; H -5.43 1.24 -4.32; H -4.29 2.49 -4.94; H -5.29 2.84 -3.51; O -3.63 0.31 -2.84; C -0.10 2.52 3.69; H -0.62 2.44 4.65; H 0.99 2.50 3.86; H -0.34 3.49 3.22; C -0.46 1.41 2.73; O 0.10 1.47 1.59; C -1.37 0.41 3.14; H -1.77 0.49 4.15; C -1.82 -0.67 2.36; C -2.83 -1.63 2.93; H -3.13 -1.37 3.95; H -2.40 -2.64 2.91; H -3.71 -1.65 2.27; O -1.45 -0.92 1.17; C 3.57 1.61 -1.97; H 3.23 1.42 -3.00; H 3.39 2.67 -1.76; H 4.64 1.40 -1.90; C 2.74 0.77 -1.03; O 1.49 0.99 -1.07; C 3.38 -0.16 -0.19; H 4.47 -0.24 -0.26; C 2.74 -0.98 0.75; C 3.56 -1.92 1.61; H 4.64 -1.83 1.42; H 3.24 -2.95 1.42; H 3.36 -1.70 2.67; O 1.49 -1.03 0.97; B -1.84 -0.35 -2.05; H -0.21 -1.09 -1.37; H -2.39 -1.27 -1.54; H -1.34 -0.33 -3.14"}], "lowest_complexes_found": [{"what": "the reactants' complex", "enthalpy_over_the_free_reactants_at_298_K_kJ_mol": {"ωB97M-V": -70.3, "PW6B95-D3(BJ)": -73.6, "PBE0-D3(BJ)": -72.2, "r²SCAN-D4": -70.5, "range": "3.3 kJ/mol, 5% of their mean size", "signs": "agree"}, "entropy_at_298_K_J_mol_K": -150.8, "parting": ["Mo–O 2.10 Å, order 0.45; summed over that group's 2 donor atoms, 0.67", "B–H 1.21 Å, order 0.93"], "forming": ["Mo–H 2.97 Å, order 0.03", "B–O 1.64 Å, order 0.48"], "charge_on_the_first_reactants_atoms_e": 0.38, "spin_on_them": 2.98}, {"what": "an intermediate with both the old and the new bonds", "enthalpy_over_the_free_reactants_at_298_K_kJ_mol": {"ωB97M-V": -46.4, "PW6B95-D3(BJ)": -55.1, "PBE0-D3(BJ)": -58.4, "r²SCAN-D4": -53.2, "range": "12.0 kJ/mol, 23% of their mean size", "signs": "agree"}, "entropy_at_298_K_J_mol_K": -152.2, "parting": ["Mo–O 2.08 Å, order 0.43", "B–H 1.27 Å, order 0.64"], "forming": ["Mo–H 1.88 Å, order 0.34", "B–O 1.51 Å, order 0.79"], "other_bonds_between_the_two": ["Mo–B 2.65 Å, order 0.26"], "charge_on_the_first_reactants_atoms_e": 0.27, "spin_on_them": 2.92}]}], "rates": {"°C": [100, 200, 300, 400], "log10_rate_constant_cm3_per_molecule_and_s": {"ωB97M-V": [-20.9, -19.3, -18.3, -17.5], "PW6B95-D3(BJ)": [-20.9, -19.3, -18.3, -17.5], "PBE0-D3(BJ)": [-20.6, -19.1, -18.1, -17.4], "r²SCAN-D4": [-21.9, -20.1, -19.0, -18.1], "range": [1.3, 1.0, 0.9, 0.7]}, "ωB97M-V_log10_chance_per_collision": [-11.6, -10.1, -9.1, -8.4], "ωB97M-V_limited_at_300_°C_by": "a saddle", "ωB97M-V_tunnelling_factor_at_the_highest_saddle": [1.2, 1.1, 1.1, 1.1]}, "run_times": ["search over shapes, conformers and spins, with the learned potential OrbMol-v2, 2 runs (30 to 43 atoms): 139 to 187 s each on 16 vCPUs (Intel Xeon).", "ωB97X-D3(BJ) relaxations and vibrations, and single points in four functionals, in PySCF (43 atoms): 56,734 s on 32 vCPUs (AMD EPYC).", "search over shapes, conformers and spins, with the learned potential OrbMol-v2, 2 runs (4 to 17 atoms): 12 to 53 s each on 4 vCPUs (AMD EPYC, Intel Xeon).", "ωB97X-D3(BJ) relaxations and vibrations, and single points in four functionals, in PySCF (4 atoms): 14 s on 4 vCPUs (AMD EPYC).", "ωB97X-D3(BJ) relaxations and vibrations, and single points in four functionals, in PySCF (30 atoms): 11,103 s on 16 vCPUs (AMD EPYC).", "ωB97X-D3(BJ) relaxations and vibrations, and single points in four functionals, in PySCF (17 atoms): 438 s on 8 vCPUs (AMD EPYC).", "search for a reaction's path, with the learned potential OrbMol-v2 (47 atoms): 3,659 s on 16 vCPUs (AMD EPYC).", "ωB97X-D3(BJ) saddle search and vibrations, and single points in four functionals, in PySCF, 2 runs (47 atoms): 30,202 to 44,498 s each on 32 vCPUs (AMD EPYC).", "ωB97X-D3(BJ) relaxation of a complex, its vibrations, and single points in four functionals, in PySCF, 2 runs (47 atoms): 27,953 to 38,302 s each on 32 vCPUs (AMD EPYC).", "search for a reaction's path, with the learned potential OrbMol-v2 (47 atoms): 1,647 s on 32 vCPUs (Intel Xeon)."]}